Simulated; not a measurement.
{"subject": "Diffusion of H as an interstitial along the coincidence interface of Al3Sc(111) with O-terminated α-quartz SiO2(0001)", "series": ["Interstitials diffusing along the coincidence interface of Al3Sc(111) with O-terminated α-quartz SiO2(0001), in which the moving element changes", "Diffusion of H as an interstitial along interfaces of Al3Sc (L12), in which the liner or cap changes"], "method": "Plane-wave PAW r²SCAN, at a cutoff of 540 eV, with no spin–orbit coupling, zero-point energy, tunnelling or entropy. The periodic cell has 148 sites and one defect, 10.0 Å from its images. Its size is fixed, as are the atoms at its second interface, 15.5 Å away through the Al3Sc and 10.6 Å on the other side. The perfect crystal's cell has 108 sites, and meshes that are about as dense. A learned potential proposed the defect's forms and the hops between them, some of several atoms at once, from 4.5 Å into the Al3Sc, where heights are negative, to 1.0 Å beyond the interface. The guest wasn't tried on the sites of the SiO2 or inside that, where it may lie lower. An optimiser of ours then relaxed on r²SCAN's forces the forms that might be lowest, and the forms and saddles of the lowest routes, aiming at 0.03 eV/Å, on 4 k-points and with a Gaussian smearing of 0.25 eV. Those runs had no spin. Hops in which atoms pass from site to site in a ring round the cell, or that take an antisite about half its width from the rest of the defect, were left out. Each relaxed hop was traced from end to end, in steps that move no atom by more than about 0.7 Å, so a short one may have no points but its ends and its top. No frequencies were calculated. Each energy is a single point on 27 k-points, with a search for lower electronic states, extrapolated from a smearing of 0.15 eV. There the program solves a few k-points and interpolates to the rest, and the search's trials take a coarser mesh. The other methods are such single points on r²SCAN's deciding structures, on 27 k-points, scaled to their own volume of Al3Sc: PBEsol (510 eV, lengths × 0.9961) and RPBE (510 eV, lengths × 1.0128). Lengths, charges and moments are r²SCAN's. A route is a chain of hops that carries H on without end, at least partly along the named direction, and its migration barrier is its highest point over that defect's lowest form. Each migration barrier counts from the lowest state in its own cell, so where the interface binds the mover it can have a higher one than the crystal and still carry more.", "known_errors": "In random cases without a gap, a second search, twice as hard and on another potential, changed the easiest direction's value by 0.03 eV on average (2% of the mean value), and by over 0.1 eV in 4 of 32, and the other direction's by 0.02 eV on average (1% of the mean value), and by over 0.1 eV in 3 of 32. In tests, mostly of metals' grain boundaries, a new search in a cell of about twice the area changed the easiest direction's value by 0.15 eV on average (8% of the mean value), and by over 0.1 eV in 7 of 12, and the other direction's by 0.13 eV on average (6% of the mean value), and by over 0.1 eV in 3 of 11. One ordered boundary or interface at 0 K isn't a real one, which is more disordered and has many routes.", "lab_check": "This sort missed its lab check, of activation energies along wires' interfaces. Differences between liners or caps were off by 0.39 eV, or 128% of their measured size. Real liners and caps are often amorphous, and ours are crystals.", "clean_interface": {"method": "r²SCAN", "surface_cells_of_wire_and_partner": [3, 4], "angle_between_their_shortest_lattice_vectors_deg": 30.0, "wire_strain_percent": 0, "partner_principal_strains_percent": [1.7, 1.7], "wire_thickness_A": 15.5, "partner_thickness_A": 10.6, "wire_atoms_in_a_full_layer": 12, "wire_atoms_added_at_the_interface": 8, "wires_outer_layers": [{"atoms": 8, "spacing_from_the_partners_first_layer_A": 1.27}], "pairs_across_the_interface": {"Al-O": {"shortest_A": 1.75, "within_2.24_A": {"pairs_per_nm2": 10.4, "mean_A": 1.86}}, "Al-Si": {"shortest_A": 2.98}, "Sc-O": {"shortest_A": 2.05, "within_2.83_A": {"pairs_per_nm2": 6.9, "mean_A": 2.21}}, "Sc-Si": {"shortest_A": 3.06, "within_3.37_A": {"pairs_per_nm2": 2.3, "mean_A": 3.07}}}, "work_of_parting_one_layer_within_the_wire_J_m2": 2.08, "partner": "Every layer of it has distorted, by 0.23 to 0.9 Å.", "found_by": "learned potentials' searches over translations and the number of the wire's formula units, with the lowest forms relaxed in r²SCAN. The orientation and termination were chosen, and the interface was kept sharp."}, "in_the_perfect_crystal": [{"defect": "H as an interstitial", "searched": {"PET-MAD": {"starts": 29, "forms": 3, "paths": 35}, "r²SCAN": {"forms": 2, "paths": 2, "further_tops_looked_at": 2}}, "forms": [{"form": "A", "H": {"neighbours_A": {"Al": [1.8, 1.81], "Sc": [2.07, 2.08]}, "next_atom_beyond_those_A": 2.59, "Voronoi_volume_A3": 9.4, "Bader_charge_e": -1.1}, "over_the_lowest_form_eV": {"r²SCAN": 0.0}}, {"form": "B", "H": {"neighbours_A": {"Al": [1.83, 1.84, 1.84], "Sc": [1.92]}, "next_atom_beyond_those_A": 3.21, "Voronoi_volume_A3": 10.1, "Bader_charge_e": -1.16}, "over_the_lowest_form_eV": {"r²SCAN": 0.0}}], "main_hops": [{"hop": 1, "between_forms": ["A", "A"], "atoms_that_move_A": [["H", 0.9]], "H_at_the_top": {"neighbours_A": {"Al": [1.84, 2.13, 2.14, 2.41], "Sc": [2.03, 2.04]}, "next_atom_beyond_those_A": 3.38, "Voronoi_volume_A3": 9.1, "Bader_charge_e": -1.15}, "top_over_its_two_ends_eV": {"r²SCAN": [0.03, 0.03]}, "top_over_the_lowest_form_eV": {"r²SCAN": 0.03}}, {"hop": 2, "between_forms": ["B", "A"], "atoms_that_move_A": [["H", 1.32]], "H_at_the_top": {"neighbours_A": {"Al": [1.73, 1.73], "Sc": [1.94]}, "next_atom_beyond_those_A": 2.43, "Voronoi_volume_A3": 10.1, "Bader_charge_e": -1.05}, "top_over_its_two_ends_eV": {"r²SCAN": [0.15, 0.16]}, "top_over_the_lowest_form_eV": {"r²SCAN": 0.16}}], "lowest_route_in_any_direction": {"hops_in_a_repeat": 5, "repeat_A": 4.09, "highest_hop": 2, "migration_barrier_eV": {"r²SCAN": 0.16, "PBEsol": 0.2, "RPBE": 0.14}}}], "at_the_interface": [{"defect": "H as an interstitial", "searched": {"PET-MAD": {"starts": 217, "forms": 68, "paths": 429}, "r²SCAN": {"forms": 5, "paths": 5, "further_tops_looked_at": 14}}, "forms": [{"form": "A", "H": {"height_A": -0.0, "neighbours_A": {"Sc": [1.95, 1.96]}, "next_atom_beyond_those_A": 2.62, "Voronoi_volume_A3": 15.5}, "over_the_lowest_form_eV": {"r²SCAN": 0.0}}, {"form": "B", "H": {"height_A": -1.1, "neighbours_A": {"Al": [1.68], "Sc": [1.98]}, "next_atom_beyond_those_A": 2.49, "Voronoi_volume_A3": 14.6}, "over_the_lowest_form_eV": {"r²SCAN": 0.17}}, {"form": "C", "H": {"height_A": -0.4, "neighbours_A": {"Al": [1.78, 1.81]}, "next_atom_beyond_those_A": 2.28, "Voronoi_volume_A3": 15.0}, "over_the_lowest_form_eV": {"r²SCAN": 0.45}}], "main_hops": [{"hop": 1, "between_forms": ["B", "A"], "atoms_that_move_A": [["H", 3.42]], "H_at_the_top": {"height_A": -1.18, "neighbours_A": {"Sc": [1.97, 2.09]}, "next_atom_beyond_those_A": 2.31, "Voronoi_volume_A3": 13.3}, "top_over_its_two_ends_eV": {"r²SCAN": [0.63, 0.8]}, "top_over_the_lowest_form_eV": {"r²SCAN": 0.8}}, {"hop": 2, "between_forms": ["B", "C"], "atoms_that_move_A": [["H", 2.65]], "H_at_the_top": {"height_A": -0.31, "neighbours_A": {"Al": [1.7]}, "next_atom_beyond_those_A": 2.37, "Voronoi_volume_A3": 15.4}, "top_over_its_two_ends_eV": {"r²SCAN": [0.68, 0.4]}, "top_over_the_lowest_form_eV": {"r²SCAN": 0.85}}, {"hop": 3, "between_forms": ["A", "C"], "atoms_that_move_A": [["H", 4.72]], "H_at_the_top": {"height_A": -1.18, "neighbours_A": {"Al": [1.68]}, "next_atom_beyond_those_A": 2.33, "Voronoi_volume_A3": 15.5}, "top_over_its_two_ends_eV": {"r²SCAN": [1.05, 0.6]}, "top_over_the_lowest_form_eV": {"r²SCAN": 1.05}}], "lowest_route_along_[10-1]": {"hops_in_a_repeat": 3, "repeat_A": {"[10-1]": 8.67, "[-12-1]": 5.0}, "highest_hop": 3, "migration_barrier_eV": {"r²SCAN": 1.05, "PBEsol": 0.9, "RPBE": 0.94}}, "lowest_route_along_[-12-1]": {"hops_in_a_repeat": 3, "repeat_A": {"[10-1]": 8.67, "[-12-1]": 5.0}, "highest_hop": 3, "migration_barrier_eV": {"r²SCAN": 1.05, "PBEsol": 0.9, "RPBE": 0.94}}}], "result": {"in the perfect crystal": {"migration_barrier_eV": {"r²SCAN": 0.16, "PBEsol": 0.2, "RPBE": 0.14}}, "along [10-1]": {"migration_barrier_eV": {"r²SCAN": 1.05, "PBEsol": 0.9, "RPBE": 0.94}}, "along [-12-1]": {"migration_barrier_eV": {"r²SCAN": 1.05, "PBEsol": 0.9, "RPBE": 0.94}}, "segregation_energy_eV_negative_if_bound": {"r²SCAN": -1.41, "PBEsol": -1.08, "RPBE": -1.23}, "easiest_top_over_the_lowest_state_in_the_perfect_crystal_eV": {"r²SCAN": -0.36, "PBEsol": -0.18, "RPBE": -0.29}, "easiest_direction_less_the_perfect_crystal_eV": {"r²SCAN": 0.89, "PBEsol": 0.71, "RPBE": 0.8}, "agreement": "The methods agree on the sign. In r²SCAN, PBEsol and RPBE the migration barrier is higher along the interface. They span 0.18 eV, or 20% of the largest.", "with_the_segregation_energy_counted": {"about": "That difference plus the segregation energy is the change in the activation energy of the flux that this defect carries, while it's dilute and in equilibrium with the perfect crystal. A strongly bound one soon fills its sites, and then gains less. Another defect may carry more.", "easiest_direction_less_the_perfect_crystal_eV": {"r²SCAN": -0.52, "PBEsol": -0.38, "RPBE": -0.43}, "agreement": "The methods agree on the sign. In r²SCAN, PBEsol and RPBE that flux has a lower activation energy along the interface. They span 0.14 eV, or 27% of the largest."}, "log10_rates": {"about": "The common logarithm of (kT/h) exp(−E/kT), per second, with that migration barrier as E. The prefactor is assumed, and entropies and correlation are left out, so it may be off by a few powers of ten. It's for a defect that is already there.", "at_100_C": {"easiest direction": {"r²SCAN": -1.3, "PBEsol": 0.7, "RPBE": 0.2, "spread": 2.0}, "perfect crystal": {"r²SCAN": 10.7, "PBEsol": 10.2, "RPBE": 11.0, "spread": 0.8}}, "at_400_C": {"easiest direction": {"r²SCAN": 5.3, "PBEsol": 6.4, "RPBE": 6.1, "spread": 1.1}, "perfect crystal": {"r²SCAN": 11.9, "PBEsol": 11.6, "RPBE": 12.1, "spread": 0.5}}}}, "structures": {"of": "H as an interstitial, at the interface, relaxed in r²SCAN", "cell_A": [[8.6688, 5.0049, 0.0], [-8.6688, 5.0049, 0.0], [-0.9895, 0.6145, 26.0755]], "interface_at_z_A": 13.04, "symbols": "Sc Al Al Al Sc Al Al Al Sc Al Al Al Si Si Si Si O O O O O O O O Sc Al Al Al Sc Al Al Al Sc Al Al Al Sc Al Al Al Sc Al Al Al Sc Al Al Al Sc Al Al Al Sc Al Al Al Sc Al Al Al Sc Al Al Al Sc Al Al Al Sc Al Al Al Sc Al Al Al Sc Al Al Al Sc Al Al Al O O O O O O O O Si Si Si Si O O O O O O O O Si Si Si Si O O O O O O O O Si Si Si Si O O O O O O O O Si Si Si Si O O O O O O O O Al Al Sc Sc Al Al Al Al H", "lowest_form_A": [[6.62, 5.9, 24.07], [-0.45, 3.31, 24.2], [0.95, 0.93, 24.43], [4.86, -1.76, 24.42], [3.77, 0.8, 24.43], [5.02, 3.24, 24.4], [6.53, 0.67, 23.71], [2.22, 3.28, 23.62], [0.77, 5.94, 24.16], [2.31, 8.43, 23.85], [3.84, 5.72, 24.38], [-0.73, 8.46, 24.28], [2.35, 1.06, 21.57], [6.81, -1.49, 21.54], [7.24, 3.11, 21.75], [2.38, 6.01, 21.69], [2.1, 2.58, 21.96], [6.52, -0.01, 22.06], [7.32, 4.43, 22.68], [1.9, 7.37, 22.42], [2.56, 5.07, 23.05], [7.75, 2.05, 22.97], [7.21, -2.46, 22.8], [2.21, 0.18, 22.99], [1.83, 8.49, 0.44], [3.26, 1.02, 0.58], [4.72, -1.45, 0.64], [0.35, 1.08, 0.51], [7.6, -1.4, 0.39], [0.37, 6.05, 0.5], [1.85, 3.6, 0.5], [6.14, 1.08, 0.62], [4.69, 3.51, 0.65], [6.19, 6.03, 0.57], [7.57, 3.58, 0.48], [3.33, 6.04, 0.42], [4.71, 6.86, 2.91], [6.18, -0.64, 2.89], [7.62, -3.11, 2.86], [3.26, -0.64, 2.9], [1.83, 1.89, 2.88], [3.25, 4.39, 2.9], [4.72, 1.87, 2.94], [0.37, 4.39, 2.86], [7.61, 1.9, 2.88], [0.39, 9.4, 2.87], [1.83, 6.88, 2.87], [6.16, 4.39, 2.93], [7.62, 5.23, 5.24], [0.39, 2.72, 5.23], [1.83, 0.21, 5.24], [6.18, -2.28, 5.24], [4.73, 0.2, 5.26], [6.17, 2.71, 5.27], [7.62, 0.22, 5.24], [3.28, 2.72, 5.26], [1.83, 5.23, 5.26], [3.28, 7.71, 5.27], [4.72, 5.22, 5.28], [0.4, 7.73, 5.23], [1.85, 8.54, 7.62], [3.29, 1.03, 7.59], [4.73, -1.46, 7.64], [0.37, 1.02, 7.6], [7.63, -1.45, 7.57], [0.39, 6.06, 7.61], [1.83, 3.58, 7.61], [6.14, 1.02, 7.62], [4.7, 3.55, 7.65], [6.16, 6.05, 7.61], [7.62, 3.54, 7.58], [3.28, 6.05, 7.66], [4.72, 6.9, 10.0], [6.25, -0.69, 10.01], [7.64, -3.13, 9.96], [3.28, -0.62, 10.0], [1.85, 1.94, 9.86], [3.28, 4.42, 10.21], [4.73, 1.79, 9.98], [0.4, 4.41, 10.04], [7.61, 1.86, 9.93], [0.39, 9.38, 9.97], [1.79, 6.83, 10.22], [6.3, 4.43, 9.9], [3.2, 3.08, 13.9], [-0.43, 5.72, 13.96], [0.12, 0.46, 13.39], [3.89, -2.01, 13.52], [0.64, 3.46, 13.26], [5.28, 1.5, 13.35], [5.79, 6.16, 13.51], [1.01, 8.0, 13.71], [0.18, 4.38, 14.53], [4.32, 2.13, 14.51], [4.68, 6.92, 14.45], [0.35, 9.29, 14.5], [3.68, 0.78, 15.16], [7.81, -1.71, 15.2], [7.65, 3.72, 15.13], [3.65, 5.8, 15.0], [1.31, 4.71, 15.63], [5.21, 2.88, 15.61], [5.35, -2.35, 15.71], [1.25, -0.08, 15.69], [2.62, 0.49, 16.34], [6.71, -1.82, 16.4], [6.58, 3.35, 16.28], [2.62, 5.44, 16.2], [2.41, 1.84, 17.21], [6.48, -0.36, 17.03], [6.28, 4.71, 17.09], [2.24, 6.84, 16.93], [3.26, 4.4, 17.27], [7.14, 2.2, 17.27], [7.21, -2.88, 17.52], [3.22, -0.68, 17.26], [2.81, 3.11, 18.14], [6.98, 0.79, 18.06], [6.99, 5.66, 18.18], [2.81, 7.94, 17.97], [4.06, 2.76, 19.12], [-0.26, 5.39, 18.66], [-0.26, 10.01, 18.56], [4.15, 7.36, 18.64], [1.52, 3.48, 19.01], [5.88, 0.9, 19.23], [6.04, 5.76, 19.49], [1.69, 8.25, 19.08], [0.45, 4.42, 19.76], [4.9, 1.81, 20.13], [4.86, 6.76, 19.96], [0.58, 9.24, 19.71], [3.85, 0.88, 20.95], [-0.66, 3.48, 20.45], [-0.39, 8.25, 20.53], [3.74, 5.98, 20.84], [1.16, 5.39, 20.84], [5.79, 2.73, 21.14], [5.47, -2.08, 20.85], [1.27, 0.39, 20.58], [-0.07, 6.81, 12.64], [5.18, 4.96, 12.23], [4.81, -0.31, 12.48], [7.62, -2.82, 12.83], [2.43, 8.09, 12.47], [6.13, 2.6, 12.14], [2.21, 3.05, 12.44], [1.55, 0.49, 12.1], [-2.28, 3.7, 13.03]], "top_of_the_easiest_route_A": [[6.62, 5.9, 24.07], [-0.45, 3.31, 24.2], [0.95, 0.93, 24.43], [4.86, -1.76, 24.42], [3.77, 0.8, 24.43], [5.02, 3.24, 24.4], [6.53, 0.67, 23.71], [2.22, 3.28, 23.62], [0.77, 5.94, 24.16], [2.31, 8.43, 23.85], [3.84, 5.72, 24.38], [-0.73, 8.46, 24.28], [2.35, 1.06, 21.57], [6.81, -1.49, 21.54], [7.24, 3.11, 21.75], [2.38, 6.01, 21.69], [2.1, 2.58, 21.96], [6.52, -0.01, 22.06], [7.32, 4.43, 22.68], [1.9, 7.37, 22.42], [2.56, 5.07, 23.05], [7.75, 2.05, 22.97], [7.21, -2.46, 22.8], [2.21, 0.18, 22.99], [1.83, 8.5, 0.44], [3.27, 1.03, 0.58], [4.72, -1.44, 0.64], [0.36, 1.08, 0.51], [7.61, -1.39, 0.39], [0.38, 6.06, 0.5], [1.86, 3.6, 0.49], [6.15, 1.08, 0.61], [4.7, 3.52, 0.65], [6.2, 6.04, 0.57], [7.57, 3.58, 0.48], [3.33, 6.04, 0.42], [4.72, 6.88, 2.91], [6.19, -0.63, 2.9], [7.63, -3.1, 2.86], [3.27, -0.62, 2.89], [1.84, 1.9, 2.88], [3.26, 4.4, 2.89], [4.74, 1.88, 2.93], [0.38, 4.4, 2.86], [7.63, 1.91, 2.87], [0.4, 9.41, 2.86], [1.84, 6.89, 2.86], [6.18, 4.4, 2.93], [7.63, 5.24, 5.25], [0.4, 2.74, 5.24], [1.85, 0.23, 5.22], [6.2, -2.26, 5.24], [4.75, 0.22, 5.27], [6.19, 2.72, 5.27], [7.64, 0.23, 5.24], [3.3, 2.74, 5.25], [1.85, 5.24, 5.24], [3.31, 7.73, 5.26], [4.74, 5.23, 5.26], [0.41, 7.74, 5.22], [1.87, 8.58, 7.55], [3.31, 1.06, 7.58], [4.76, -1.43, 7.63], [0.38, 1.05, 7.6], [7.63, -1.44, 7.59], [0.4, 6.08, 7.6], [1.84, 3.59, 7.6], [6.19, 1.05, 7.66], [4.71, 3.58, 7.64], [6.18, 6.06, 7.62], [7.64, 3.55, 7.6], [3.31, 6.09, 7.63], [4.76, 6.93, 10.0], [6.3, -0.68, 10.23], [7.66, -3.14, 9.96], [3.28, -0.6, 9.89], [1.88, 1.93, 9.89], [3.28, 4.45, 10.23], [4.78, 1.82, 9.95], [0.46, 4.4, 9.95], [7.71, 1.85, 10.04], [0.43, 9.37, 9.96], [1.91, 6.88, 9.93], [6.32, 4.42, 9.91], [3.08, 3.1, 13.98], [-0.73, 5.66, 14.22], [0.13, 0.43, 13.42], [3.8, -1.98, 13.49], [0.56, 3.53, 13.25], [5.15, 1.55, 13.33], [5.76, 6.28, 13.49], [0.95, 7.94, 13.78], [0.08, 4.35, 14.58], [4.23, 2.15, 14.53], [4.59, 6.95, 14.43], [0.34, 9.27, 14.55], [3.63, 0.77, 15.16], [7.72, -1.82, 15.15], [7.61, 3.73, 15.15], [3.58, 5.8, 14.96], [1.24, 4.7, 15.63], [5.17, 2.85, 15.63], [5.25, -2.32, 15.7], [1.22, -0.12, 15.74], [2.61, 0.46, 16.36], [6.64, -1.87, 16.39], [6.55, 3.31, 16.3], [2.58, 5.41, 16.18], [2.4, 1.8, 17.23], [6.5, -0.41, 17.02], [6.23, 4.64, 17.15], [2.22, 6.81, 16.94], [3.23, 4.36, 17.22], [7.14, 2.15, 17.25], [7.15, -2.94, 17.49], [3.23, -0.72, 17.26], [2.81, 3.09, 18.14], [6.97, 0.75, 18.05], [6.96, 5.62, 18.19], [2.81, 7.91, 17.97], [4.07, 2.76, 19.1], [-0.26, 5.37, 18.66], [-0.27, 10.0, 18.56], [4.15, 7.33, 18.64], [1.52, 3.47, 19.02], [5.86, 0.87, 19.21], [6.04, 5.75, 19.52], [1.69, 8.24, 19.08], [0.45, 4.41, 19.76], [4.9, 1.8, 20.12], [4.86, 6.75, 19.97], [0.58, 9.23, 19.71], [3.85, 0.88, 20.94], [-0.65, 3.48, 20.45], [-0.39, 8.25, 20.54], [3.74, 5.98, 20.85], [1.17, 5.39, 20.83], [5.8, 2.72, 21.12], [5.47, -2.07, 20.84], [1.28, 0.39, 20.57], [-0.35, 6.82, 12.99], [5.16, 5.04, 12.21], [4.4, -0.15, 12.45], [7.71, -2.94, 12.83], [2.29, 7.98, 12.4], [6.04, 2.68, 12.17], [2.16, 3.09, 12.47], [1.56, 0.44, 12.1], [0.75, 6.26, 11.86]]}, "run_times": ["search for forms and paths on the learned potential PET-MAD (149 atoms): 3,697 s on 16 vCPUs (Intel Xeon).", "r²SCAN relaxations of forms, paths and saddles in the DFT code, 17 runs (109 to 149 atoms): 86 to 3,260 s each on 8 vCPUs (AMD EPYC, Intel Xeon).", "search for forms and paths on the learned potential PET-MAD, 10 runs (109 to 149 atoms): 2 to 2,311 s each on 8 vCPUs (AMD EPYC, Intel Xeon).", "r²SCAN single point, with a search for lower electronic states, in the DFT code, 6 runs (149 atoms): 33 to 56 s each on one H100.", "PBEsol stresses of the perfect crystal, for its lattice, in the DFT code (4 atoms): 5 s on 16 vCPUs (AMD EPYC).", "PBEsol single point, with a search for lower electronic states, in the DFT code, 2 runs (149 atoms): 21 to 22 s each on one H100.", "RPBE stresses of the perfect crystal, for its lattice, in the DFT code (4 atoms): 5 s on 16 vCPUs (AMD EPYC).", "RPBE single point, with a search for lower electronic states, in the DFT code, 2 runs (149 atoms): 20 to 21 s each on one H100.", "r²SCAN single point, with a search for lower electronic states, in the DFT code (148 atoms): 692 s on 16 vCPUs (AMD EPYC).", "PBEsol single point, with a search for lower electronic states, in the DFT code (148 atoms): 256 s on 16 vCPUs (AMD EPYC).", "RPBE single point, with a search for lower electronic states, in the DFT code (148 atoms): 283 s on 16 vCPUs (AMD EPYC).", "r²SCAN single point, with a search for lower electronic states, in the DFT code, 5 runs (108 to 109 atoms): 322 to 1,272 s each on 8 vCPUs (AMD EPYC, Intel Xeon).", "PBEsol single point, with a search for lower electronic states, in the DFT code, 4 runs (108 to 109 atoms): 121 to 432 s each on 8 vCPUs (AMD EPYC, Intel Xeon).", "RPBE single point, with a search for lower electronic states, in the DFT code, 4 runs (108 to 109 atoms): 127 to 204 s each on 8 vCPUs (AMD EPYC, Intel Xeon)."]}